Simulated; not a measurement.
{"formula": "Ba3Sr3Mo2N8", "space_group": "P2_12_12_1", "property": "effective masses", "method": {"name": "r²SCAN without spin–orbit coupling or phonons, as the bare bands' conductivity masses, averaged over each edge's carriers at 300 K", "program": "The DFT code and BoltzTraP2 26.3.1", "known_error": "We have no test on bands as narrow as its holes', whose masses depend strongly on the functional, and whose real carriers often hop as small polarons, while in our tests the electrons' masses of 12 semiconductors were 8% off HSE06's."}, "notes": ["A carrier's mass is the harmonic mean over directions.", "The distance to the next band is the least at one k-point, among the states within 0.1 eV of the edge.", "Coordinates of k are in the reciprocal axes of the conventional cell.", "The remaining notes are on the crystal's structure and ground state.", "The gap in r²SCAN is typically 20 to 30% too narrow, by our tests."], "structure": {"cell": {"a": 9.938, "b": 10.598, "c": 11.959}, "sites": [["Ba", "4a", 0.0574, 0.0213, 0.3658], ["Ba", "4a", 0.0595, 0.5235, 0.6303], ["Ba", "4a", 0.1201, 0.7223, 0.8962], ["Sr", "4a", 0.1276, 0.2166, 0.111], ["Sr", "4a", 0.2178, 0.1261, 0.6464], ["Sr", "4a", 0.2178, 0.6256, 0.3552], ["Mo", "4a", 0.0496, 0.3481, 0.361], ["Mo", "4a", 0.0496, 0.8463, 0.6327], ["N", "4a", 0.0467, 0.9827, 0.0775], ["N", "4a", 0.0491, 0.4762, 0.9319], ["N", "4a", 0.068, 0.243, 0.7865], ["N", "4a", 0.0674, 0.7445, 0.2196], ["N", "4a", 0.1281, 0.2498, 0.4725], ["N", "4a", 0.1329, 0.7468, 0.525], ["N", "4a", 0.181, 0.4059, 0.262], ["N", "4a", 0.1801, 0.9081, 0.7312]], "relaxed_in": "r²SCAN", "starting_structure": "a guess, made by putting other elements into another crystal's structure, and relaxing or resizing it with learned potentials"}, "values": {"electron_mass_mₑ": 1.2, "electron_masses_by_direction_mₑ": {"along a": 0.74, "along b": 1.1, "along c": 4.6}, "electron_density_of_states_mass_mₑ": 2.0, "effective_density_of_conduction_states_at_300_K_per_cm3": 7.3e+19, "conduction_bottom_at": "near k = (0, 0, 0.33)", "distance_to_the_next_conduction_band_eV": 0.0, "hole_mass_mₑ": 8.6, "hole_masses_by_direction_mₑ": {"along a": 5.4, "along c": 10, "along b": 16}, "hole_density_of_states_mass_mₑ": 9.0, "effective_density_of_valence_states_at_300_K_per_cm3": 6.8e+20, "valence_top_at": "Γ", "distance_to_the_next_valence_band_eV": 0.0}, "ground_state": {"method": "r²SCAN", "program": "dft", "energy_above_hull_meV_per_atom": 0, "magnetic_order": "none"}, "run_times": {"this_property": ["r²SCAN single point with band energies, 7 runs (64 atoms, 8 k-points): from 10 s (bands at 1 k-point) to 11 min (bands at 320 k-points) on 16 vCPUs, summing to 34 min.", "BoltzTraP2, band interpolation and Boltzmann transport (64 atoms, 24 bands, 345 irreducible k-points): 9 s on 4 vCPUs (AMD EPYC).", "Together these used 9.0 vCPU-hours."]}}